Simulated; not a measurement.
{"material": "Fm-3m PbSe(100) on P-4m2 AlInP₂(100) [zincblende (110)]", "family": "junctions of semiconductors and insulators", "design": {"substrate": "AlInP2", "film": "PbSe", "fit": 1}, "method": "One abrupt interface between two stoichiometric slabs in vacuum, at 0 K, with the film strained to the substrate. Indices are on the axes of each space group's standard setting. Each crystal was relaxed beforehand in r²SCAN+rVV10 in VASP. The learned potential PET-MAD ranked its faces and endings, and with D3 chose the arrangement, and but for magnetic metals and some other magnets set the film's thinning and inner displacements and each slab's far face, which DFT holds as they are. r²SCAN+rVV10 in our DFT code (PAW, 480 eV, dipole correction) relaxed up to 6 Å on each side of the interface, and the same atoms of each slab alone, for up to three pairs of endings. The values are those of the pair with the highest work of separation less the cost of its two cuts, which is the potential's less what the bare slabs gain in DFT. Band edges are those of the unstrained bulk crystals in HSE06, plus any spin–orbit shift, lined up by the atoms' potentials in each slab's middle, and followed to the interface along any field there. The spin–orbit shifts of PbSe are HSE06's own, on that build. They're how far the whole zone's edges move, against the mean potential, when the coupling is turned on. The spin–orbit shifts of AlInP₂ are from r²SCAN in VASP.", "check_against_measurements": {"summary": "The valence offsets were compared with published measurements on 103 pairs, whatever face was measured, and the conduction offsets on 40, many of them derived from measured gaps. They were 0.91 and 0.93 eV off (root mean square). Half of the valence offsets were within 0.38 eV, but 19 missed by over 1 eV, and the worst by 3.9 eV. Sorted afterwards, those with a face that is said to be made neutral by a partly filled plane, or with a warning of a field, did no better than predicting no change, and those with a gap of over 6 eV were about 1.2 eV off. The work and the dipole are unchecked. About a fifth of the library was added after this comparison: most of its magnets, ordered alloys and semimetals, every crystal of over 24 atoms, and those with Pr, Nd or a noble gas.", "properties": {"valence offset": {"bar": "missed, with a mean error in a change of 0.92 eV, against a bar of 0.35 and 1.76 for predicting no change", "least_change_taken_as_resolved": "0.95 eV"}, "conduction offset": {"bar": "missed, with a mean error in a change of 0.70 eV, against a bar of 0.35 and 1.42 for predicting no change", "least_change_taken_as_resolved": "0.95 eV"}}}, "known_limit": "Our DFT code often warns that a k-mesh, which is shifted off Γ, lacks the crystal's symmetry. For 107 bulk crystals with that warning, the HSE06 gaps were within 0.1 eV of VASP's. Its effect on the slabs is untested.", "warnings": ["Under this face, AlInP₂'s ordered cell has planes with unlike shares of In and Al, where a random alloy's are alike. So its bare levels and the values belong to this ordering and ending, and needn't be the alloy's.", "AlInP₂ is a small ordered cell, which stands for a crystal whose mixed atoms are usually disordered. Its gap and band edges may differ from a random one's by a few tenths of an eV.", "Nothing tests how far the two crystals would react in time, or whether this interface could be grown. Other faces, endings or oxygen contents can give very different values."], "caution": "Some of these results are doubtful; see the notes after them.", "substrate": {"formula": "AlInP2", "space_group": "P-4m2", "lattice_lengths_A": [4.0, 4.0, 5.688], "face": "(100)", "cells_in_the_ending": 1, "outer_planes_before_relaxing": "AlP, InP at 2.0 Å", "on_the_relaxed_bare_face": "each element's outermost atom lies at a depth of 0.0 Å for P, 0.7 Å for Al and 2.1 Å for In", "hse06_gap_eV": 2.19, "r2scan_rvv10_gap_without_spin_orbit_coupling_eV": 1.84, "spin_orbit_coupling_included": true, "bare_ionisation_energy_eV": 5.94, "bare_electron_affinity_eV": 3.76}, "film": {"formula": "PbSe", "space_group": "Fm-3m", "lattice_lengths_A": [6.145, 6.145, 6.145], "face": "(100)", "cells_in_the_ending": 1, "outer_planes_before_relaxing": "PbSe, PbSe at 3.1 Å", "on_the_relaxed_bare_face": "each element's outermost atom lies at a depth of 0.0 Å for Se and 0.1 Å for Pb", "note": "The lattice lengths are the unstrained crystal's, and the bare levels the strained film's.", "hse06_gap_eV": 0.15, "r2scan_rvv10_gap_without_spin_orbit_coupling_eV": 0.57, "spin_orbit_coupling_included": true, "bare_ionisation_energy_eV": 4.53, "bare_electron_affinity_eV": 4.37}, "fit": "6 cells of PbSe(100) on 5 of AlInP₂(100), with [01-3] along [02-1], in 113.7 Å² and 196 atoms; the film is strained by +2.9% and −2.4% in the plane and +0.2% along its normal", "values": {"valence_offset_eV": 0.7, "conduction_offset_eV": -1.33, "work_of_separation_J_per_m2": 0.7, "shortest_distance_across_A": 2.41, "interface_dipole_eV": -0.72, "alignment": "straddling (type I), with the lower conduction edge in PbSe and the higher valence edge in PbSe"}, "standard_errors": {}, "definitions": {"valence_offset_eV": "The film's valence edge less the substrate's.", "conduction_offset_eV": "The film's conduction edge less the substrate's.", "work_of_separation_J_per_m2": "The energy to part the interface into two relaxed slabs, with the film still strained.", "shortest_distance_across_A": "The shortest distance between an atom of the substrate and one of the film.", "interface_dipole_eV": "How far joining raises the film's levels against the substrate's, from where a common vacuum level puts them."}, "search": ["the learned potential PET-MAD, with D3's dispersion, relaxed 32 placings of 2 pairs of endings, and has a work of separation of 0.73 J/m² for this one", "AlInP₂ ends, before relaxing and in one cell of its face, in AlP, InP at 2.0 Å", "PbSe ends, before relaxing and in one cell of its face, in PbSe, PbSe at 3.1 Å", "AlInP₂'s indices are on its ordered cell's axes, and its (100) is the (110) face of its parent zincblende"], "other_endings": ["in the same DFT with AlInP₂ ending in InP, AlP at 2.0 Å, which ranks 0.24 J/m² behind: valence offset +0.70 eV, conduction offset −1.34 eV, dipole −0.55 eV and work of separation 0.47 J/m², with a bare ionisation energy of 5.78 eV for AlInP₂ and Se–In nearest across (its joined cell's furthest atom, of Pb, moved 1.30 Å; less sure, for a rearranged joined cell)"], "bonding": "shortest distance across 2.41 Å (Se–Al, the film's atom first); contacts within 1.17 times their covalent radii and 0.7 Å of both atoms' shortest: Se–Al 3.5 per nm² at 2.41–2.46 Å, Pb–P 4.4 per nm² at 2.73–2.89 Å, Pb–Al 0.9 per nm² at 2.83 Å", "structure": {"cell_A": [[-7.999, 5.688, 0.0], [-4.0, -11.376, 0.0], [0.0, 0.0, 56.0]], "symbols": "In P Al P In P Al P In P Al P In P Al P In P Al P In P Al P In P Al P In P Al P In P Al P In P Al P In P Al P In P Al P In P Al P In P Al P In P Al P In P Al P In P Al P In P Al P In P Al P In P Al P In P Al P In P Al P In P Al P In P Al P In P Al P Pb Se Pb Se Pb Se Pb Se Pb Se Pb Se Pb Se Pb Se Pb Se Pb Se Pb Se Pb Se Pb Se Pb Se Pb Se Pb Se Pb Se Pb Se Pb Se Pb Se Pb Se Pb Se Pb Se Pb Se Pb Se Pb Se Pb Se Pb Se Pb Se Pb Se Pb Se Pb Se Pb Se Pb Se Pb Se Pb Se Pb Se Pb Se Pb Se Pb Se Pb Se Pb Se Pb Se Pb Se Pb Se Pb Se Pb Se Pb Se", "substrate_atoms": 100, "positions_from_the_learned_potential_A": [[-8.01, -6.11, 7.23], [-6.0, -1.75, 6.64], [-6.0, -2.87, 8.73], [-8.0, -4.16, 8.78], [-8.0, -5.71, 10.82], [-6.0, -1.58, 10.78], [-6.0, -2.84, 12.79], [-8.0, -4.14, 12.79], [-8.0, -5.69, 14.79], [-6.0, -1.55, 14.79], [-6.0, -2.84, 16.79], [-8.0, -4.14, 16.79], [-8.0, -5.69, 18.79], [-6.0, -1.55, 18.79], [-5.99, -2.86, 20.74], [-7.99, -4.15, 20.8], [-8.01, -5.79, 22.74], [-6.0, -1.5, 22.68], [-5.99, -3.14, 24.31], [-7.98, -4.31, 24.78], [-8.01, -0.42, 7.23], [-6.0, 3.94, 6.64], [-6.0, 2.82, 8.73], [-8.0, 1.53, 8.78], [-8.0, -0.02, 10.82], [-6.0, 4.11, 10.78], [-6.0, 2.84, 12.79], [-8.0, 1.55, 12.79], [-8.0, -0.0, 14.79], [-6.0, 4.14, 14.79], [-6.0, 2.84, 16.79], [-8.0, 1.55, 16.79], [-8.0, -0.0, 18.79], [-6.0, 4.14, 18.79], [-6.02, 2.82, 20.77], [-8.02, 1.53, 20.82], [-8.06, 0.01, 22.86], [-6.06, 4.14, 22.74], [-6.11, 2.83, 24.7], [-8.07, 1.53, 24.9], [-4.01, -6.11, 7.23], [-2.0, -1.75, 6.64], [-2.0, -2.87, 8.73], [-4.0, -4.16, 8.78], [-4.0, -5.71, 10.82], [-2.0, -1.58, 10.78], [-2.0, -2.84, 12.79], [-4.0, -4.14, 12.79], [-4.0, -5.69, 14.79], [-2.0, -1.55, 14.79], [-2.0, -2.84, 16.79], [-4.0, -4.14, 16.79], [-4.0, -5.69, 18.79], [-2.0, -1.55, 18.79], [-2.0, -2.84, 20.77], [-3.99, -4.15, 20.81], [-3.95, -5.71, 22.82], [-2.01, -1.49, 22.73], [-2.01, -2.79, 24.68], [-3.97, -4.16, 24.85], [-4.01, -0.42, 7.23], [-6.0, -7.44, 6.64], [-6.0, -8.56, 8.73], [-4.0, 1.53, 8.78], [-4.0, -0.02, 10.82], [-6.0, -7.27, 10.78], [-6.0, -8.53, 12.79], [-4.0, 1.55, 12.79], [-4.0, -0.0, 14.79], [-6.0, -7.24, 14.79], [-6.0, -8.53, 16.79], [-4.0, 1.55, 16.79], [-4.0, -0.0, 18.79], [-6.0, -7.24, 18.79], [-5.99, -8.55, 20.76], [-4.01, 1.55, 20.81], [-3.98, 0.05, 22.87], [-5.96, -7.23, 22.72], [-5.99, -8.47, 24.71], [-4.04, 1.66, 24.84], [-8.01, 5.27, 7.23], [-10.0, -1.75, 6.64], [-10.0, -2.87, 8.73], [-4.0, -9.85, 8.78], [-8.0, 5.67, 10.82], [-10.0, -1.58, 10.78], [-10.0, -2.84, 12.79], [-4.0, -9.83, 12.79], [0.0, 0.0, 14.79], [-10.0, -1.55, 14.79], [-10.0, -2.84, 16.79], [-4.0, -9.83, 16.79], [0.0, 0.0, 18.79], [-10.0, -1.55, 18.79], [-9.99, -2.85, 20.78], [-3.99, -9.83, 20.79], [-4.01, -11.32, 22.84], [-9.98, -1.61, 22.82], [-9.93, -2.92, 24.81], [-4.0, -9.82, 24.88], [-7.48, 5.0, 49.33], [-8.46, -7.32, 49.36], [-8.46, -7.32, 46.46], [-7.47, 5.01, 46.45], [-7.47, 5.01, 43.25], [-8.47, -7.31, 43.25], [-8.47, -7.31, 40.18], [-7.47, 5.01, 40.18], [-7.47, 5.01, 37.1], [-8.47, -7.31, 37.1], [-8.47, -7.31, 34.02], [-7.47, 5.01, 34.02], [-7.28, 4.99, 31.1], [-8.52, -7.28, 31.0], [-7.95, -5.33, 27.36], [-6.22, 3.94, 26.87], [-9.48, -0.68, 49.33], [-6.46, -1.63, 49.36], [-6.46, -1.63, 46.46], [-9.47, -0.68, 46.45], [-9.47, -0.68, 43.25], [-6.47, -1.63, 43.25], [-6.47, -1.63, 40.18], [-9.47, -0.68, 40.18], [-9.47, -0.68, 37.1], [-6.47, -1.63, 37.1], [-6.47, -1.63, 34.02], [-9.47, -0.68, 34.02], [-9.38, -0.73, 31.09], [-6.57, -1.58, 31.23], [-6.84, -1.57, 26.53], [-9.56, -1.91, 26.97], [-3.48, -2.58, 49.33], [-8.46, 2.16, 49.36], [-8.46, 2.16, 46.46], [-3.47, -2.58, 46.45], [-3.47, -2.57, 43.25], [-8.47, 2.17, 43.25], [-8.47, 2.17, 40.18], [-3.47, -2.57, 40.18], [-3.47, -2.57, 37.1], [-8.47, 2.17, 37.1], [-8.47, 2.17, 34.02], [-3.47, -2.57, 34.02], [-3.43, -2.55, 31.03], [-8.59, 2.2, 30.99], [-8.2, 1.97, 27.72], [-2.24, -1.48, 26.75], [-5.48, 1.21, 49.33], [-2.46, 0.26, 49.36], [-2.47, 0.27, 46.46], [-5.47, 1.21, 46.45], [-5.47, 1.22, 43.25], [-2.47, 0.27, 43.25], [-2.47, 0.27, 40.18], [-5.47, 1.22, 40.18], [-5.47, 1.22, 37.1], [-2.47, 0.27, 37.1], [-2.47, 0.27, 34.02], [-5.47, 1.22, 34.02], [-5.35, 1.24, 31.1], [-2.56, 0.28, 31.01], [-3.49, 1.13, 27.45], [-5.98, 0.3, 28.29], [-5.48, -8.27, 49.33], [-10.45, -3.53, 49.36], [-10.46, -3.53, 46.46], [-5.47, -8.27, 46.45], [-5.47, -8.26, 43.25], [-10.47, -3.52, 43.25], [-10.47, -3.52, 40.18], [-5.47, -8.26, 40.18], [-5.47, -8.26, 37.1], [-10.47, -3.52, 37.1], [-10.47, -3.52, 34.02], [-5.47, -8.26, 34.02], [-5.34, -8.3, 31.07], [-10.54, -3.52, 31.04], [-4.09, -11.05, 27.31], [-5.92, -7.29, 26.84], [-7.48, -4.48, 49.33], [-4.46, -5.43, 49.36], [-4.47, -5.42, 46.46], [-7.47, -4.47, 46.45], [-7.47, -4.47, 43.25], [-4.47, -5.42, 43.25], [-4.47, -5.42, 40.18], [-7.47, -4.47, 40.18], [-7.47, -4.47, 37.1], [-4.47, -5.42, 37.1], [-4.47, -5.42, 34.02], [-7.47, -4.47, 34.02], [-7.25, -4.41, 30.99], [-4.48, -5.45, 31.08], [-3.9, -5.31, 27.37], [-5.92, -3.51, 28.29]], "relaxed_positions_A": [[-8.01, -6.11, 7.23], [-6.0, -1.75, 6.64], [-6.0, -2.87, 8.73], [-8.0, -4.16, 8.78], [-8.0, -5.71, 10.82], [-6.0, -1.58, 10.78], [-6.0, -2.84, 12.79], [-8.0, -4.14, 12.79], [-8.0, -5.69, 14.79], [-6.0, -1.55, 14.79], [-6.0, -2.84, 16.79], [-8.0, -4.14, 16.79], [-8.0, -5.69, 18.79], [-6.0, -1.55, 18.79], [-5.99, -2.86, 20.75], [-7.99, -4.15, 20.8], [-8.01, -5.79, 22.75], [-6.01, -1.49, 22.69], [-6.0, -3.14, 24.33], [-7.98, -4.3, 24.78], [-8.01, -0.42, 7.23], [-6.0, 3.94, 6.64], [-6.0, 2.82, 8.73], [-8.0, 1.53, 8.78], [-8.0, -0.02, 10.82], [-6.0, 4.11, 10.78], [-6.0, 2.84, 12.79], [-8.0, 1.55, 12.79], [-8.0, 0.0, 14.79], [-6.0, 4.14, 14.79], [-6.0, 2.84, 16.79], [-8.0, 1.55, 16.79], [-8.0, 0.0, 18.79], [-6.0, 4.14, 18.79], [-6.02, 2.83, 20.79], [-8.02, 1.53, 20.82], [-8.06, 0.02, 22.87], [-6.05, 4.13, 22.77], [-6.11, 2.82, 24.75], [-8.08, 1.52, 24.91], [-4.01, -6.11, 7.23], [-2.0, -1.75, 6.64], [-2.0, -2.87, 8.73], [-4.0, -4.16, 8.78], [-4.0, -5.71, 10.82], [-2.0, -1.58, 10.78], [-2.0, -2.84, 12.79], [-4.0, -4.14, 12.79], [-4.0, -5.69, 14.79], [-2.0, -1.55, 14.79], [-2.0, -2.84, 16.79], [-4.0, -4.14, 16.79], [-4.0, -5.69, 18.79], [-2.0, -1.55, 18.79], [-2.0, -2.84, 20.78], [-3.99, -4.15, 20.81], [-3.95, -5.7, 22.84], [-2.0, -1.49, 22.74], [-2.01, -2.78, 24.7], [-3.97, -4.15, 24.86], [-4.01, -0.42, 7.23], [-6.0, -7.44, 6.64], [-6.0, -8.56, 8.73], [-4.0, 1.53, 8.78], [-4.0, -0.02, 10.82], [-6.0, -7.27, 10.78], [-6.0, -8.53, 12.79], [-4.0, 1.55, 12.79], [-4.0, 0.0, 14.79], [-6.0, -7.24, 14.79], [-6.0, -8.53, 16.79], [-4.0, 1.55, 16.79], [-4.0, 0.0, 18.79], [-6.0, -7.24, 18.79], [-5.99, -8.55, 20.77], [-4.01, 1.55, 20.81], [-3.99, 0.05, 22.88], [-5.95, -7.23, 22.73], [-5.99, -8.46, 24.74], [-4.03, 1.65, 24.85], [-8.01, 5.27, 7.23], [-10.0, -1.75, 6.64], [-10.0, -2.87, 8.73], [-4.0, -9.85, 8.78], [-8.0, 5.67, 10.82], [-10.0, -1.58, 10.78], [-10.0, -2.84, 12.79], [-4.0, -9.83, 12.79], [0.0, 0.0, 14.79], [-10.0, -1.55, 14.79], [-10.0, -2.84, 16.79], [-4.0, -9.83, 16.79], [0.0, 0.0, 18.79], [-10.0, -1.55, 18.79], [-9.99, -2.85, 20.79], [-3.99, -9.84, 20.8], [-4.0, -11.32, 22.86], [-9.99, -1.6, 22.82], [-9.93, -2.91, 24.83], [-4.0, -9.81, 24.9], [-7.47, 5.0, 49.32], [-8.45, -7.33, 49.35], [-8.46, -7.32, 46.45], [-7.46, 5.0, 46.44], [-7.46, 5.0, 43.25], [-8.46, -7.32, 43.25], [-8.46, -7.32, 40.17], [-7.46, 5.0, 40.17], [-7.46, 5.0, 37.09], [-8.46, -7.32, 37.09], [-8.46, -7.32, 34.01], [-7.46, 5.0, 34.01], [-7.29, 5.01, 31.08], [-8.5, -7.29, 30.95], [-7.97, -5.29, 27.38], [-6.23, 3.89, 26.94], [-9.47, -0.69, 49.32], [-6.45, -1.64, 49.35], [-6.46, -1.64, 46.45], [-9.46, -0.69, 46.44], [-9.46, -0.68, 43.25], [-6.46, -1.63, 43.25], [-6.46, -1.63, 40.17], [-9.46, -0.68, 40.17], [-9.46, -0.68, 37.09], [-6.46, -1.63, 37.09], [-6.46, -1.63, 34.01], [-9.46, -0.68, 34.01], [-9.37, -0.74, 31.08], [-6.56, -1.59, 31.2], [-6.82, -1.55, 26.52], [-9.55, -1.91, 26.99], [-3.47, -2.59, 49.32], [-8.45, 2.15, 49.35], [-8.46, 2.16, 46.45], [-3.46, -2.58, 46.44], [-3.46, -2.58, 43.25], [-8.46, 2.16, 43.25], [-8.46, 2.16, 40.17], [-3.46, -2.58, 40.17], [-3.46, -2.58, 37.09], [-8.46, 2.16, 37.09], [-8.46, 2.16, 34.01], [-3.46, -2.58, 34.01], [-3.44, -2.55, 31.03], [-8.56, 2.2, 30.97], [-8.24, 1.95, 27.77], [-2.24, -1.47, 26.77], [-5.47, 1.21, 49.32], [-2.45, 0.26, 49.35], [-2.46, 0.26, 46.45], [-5.46, 1.21, 46.44], [-5.46, 1.21, 43.25], [-2.46, 0.26, 43.25], [-2.46, 0.26, 40.17], [-5.46, 1.21, 40.17], [-5.46, 1.21, 37.09], [-2.46, 0.26, 37.09], [-2.46, 0.26, 34.01], [-5.46, 1.21, 34.01], [-5.34, 1.25, 31.12], [-2.54, 0.27, 30.97], [-3.51, 1.12, 27.48], [-6.01, 0.28, 28.3], [-5.47, -8.27, 49.32], [-10.45, -3.54, 49.35], [-10.46, -3.53, 46.45], [-5.46, -8.27, 46.44], [-5.46, -8.27, 43.25], [-10.46, -3.53, 43.25], [-10.46, -3.53, 40.17], [-5.46, -8.27, 40.17], [-5.46, -8.27, 37.09], [-10.46, -3.53, 37.09], [-10.46, -3.53, 34.01], [-5.46, -8.27, 34.01], [-5.35, -8.28, 31.06], [-10.52, -3.52, 30.99], [-4.06, -11.04, 27.33], [-5.93, -7.3, 26.88], [-7.47, -4.48, 49.32], [-4.45, -5.43, 49.35], [-4.46, -5.43, 46.45], [-7.46, -4.48, 46.44], [-7.46, -4.48, 43.25], [-4.46, -5.42, 43.25], [-4.46, -5.42, 40.17], [-7.46, -4.48, 40.17], [-7.46, -4.48, 37.09], [-4.46, -5.42, 37.09], [-4.46, -5.42, 34.01], [-7.46, -4.48, 34.01], [-7.26, -4.43, 31.02], [-4.47, -5.46, 31.04], [-3.9, -5.32, 27.39], [-5.91, -3.51, 28.28]], "largest_force_eV_per_A": 0.063}, "notes_on_the_results": {"warnings": ["Spin–orbit coupling may close or invert PbSe's gap, so its edges may be out by a few tenths of an eV.", "The joined cell has rearranged, moving an atom of Pb in PbSe by 2.5 Å, and another search could end elsewhere.", "The crystals have begun to react or mix, and the values include that. These atoms have lost at least half of their shortest bonds to their own crystal, and are bonded to the other: 1 Pb of PbSe (from Se to P).", "The comparison with measurements had no search of the whole zone, and took every spin–orbit shift from r²SCAN, so it doesn't test how the edges of PbSe are found here."]}, "run_times": ["structure search with the learned potential PET-MAD and D3 (196 atoms): 303 s on 16 vCPUs (Intel Xeon).", "r²SCAN+rVV10 potentials and edges of a bulk crystal in our DFT code, 2 runs (2 to 4 atoms): 4 to 5 s each on 16 vCPUs (AMD EPYC).", "HSE06 band edges of a bulk crystal in our DFT code, 2 runs (2 to 4 atoms): 6 to 7 s each on 16 vCPUs (AMD EPYC).", "r²SCAN+rVV10 relaxation of a slab in our DFT code, 5 runs (96 to 196 atoms): 56 to 556 s each on 16 vCPUs (AMD EPYC, Intel Xeon).", "r²SCAN+rVV10 single point of a slab in our DFT code, 5 runs (96 to 196 atoms): 25 to 426 s each on 16 vCPUs (AMD EPYC, Intel Xeon).", "HSE06 band edges of AlInP₂, at listed points and over the zone, in our DFT code (4 atoms): 9 s on 16 vCPUs (AMD EPYC).", "HSE06 band edges of PbSe, at listed points and over the zone, in our DFT code (2 atoms): 9 s on 16 vCPUs (Intel Xeon).", "HSE06 band edges of PbSe over the zone, without and with spin–orbit coupling, each started from r²SCAN, in our DFT code (2 atoms): 41 s on 16 vCPUs (Intel Xeon)."]}